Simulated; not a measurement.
{"material": "P4/mmm TiAl(001) on P2₁/c La₂SiO₅(010)", "family": "metals on semiconductors and insulators", "design": {"substrate": "La2SiO5", "film": "TiAl", "fit": 1}, "method": "One abrupt interface between two stoichiometric slabs in vacuum, at 0 K, with the film strained to the substrate. Indices are on the axes of each space group's standard setting. Each crystal was relaxed beforehand in r²SCAN+rVV10 in VASP. The learned potential PET-MAD ranked its faces and endings, and with D3 chose the arrangement, and but for magnetic metals and some other magnets set the film's thinning and inner displacements and each slab's far face, which DFT holds as they are. r²SCAN+rVV10 in our DFT code (PAW, 480 eV, dipole correction) relaxed up to 6 Å on each side of the interface, and the same atoms of each slab alone, for up to three pairs of endings. The values are those of the pair with the highest work of separation less the cost of its two cuts, which is the potential's less what the bare slabs gain in DFT. Band edges are those of the unstrained bulk crystals in HSE06, plus any spin–orbit shift from r²SCAN in VASP, lined up by the atoms' potentials in each slab's middle, and followed to the interface along any field there.", "check_against_measurements": {"summary": "The barriers were compared with published measurements on 249 pairs, whatever face was measured and with a pair's two barriers related by its measured gap, and were 0.45 eV off for electrons and 0.53 for holes (root mean square), with the largest misses on wide gaps. Their differences between two substrates under one metal beat predicting none, though for electrons only narrowly without the gaps of over 5 eV, but those between two metals on one substrate didn't: they were 0.44 eV off against 0.38, though 70% of those measured at 0.2 eV or more had the right sign. The works were compared with those of 62 pairs, mostly from liquid drops on ceramics or glass and then raised by 28% (the median by which the solid metals' calculated surface energies exceed their liquids' measured surface tensions), and were 0.76 J/m² too high on average, most of all on nitrides, SiC and diamond, and their differences were worse than predicting none (1.04 against 0.54 J/m²). The dipole is unchecked. Where two metals' barriers were calculated to differ by 0.65 eV or more, the measured difference was typically a third of that, so a ranking of metals is the calculation's, and may not hold in real contacts. The 25 electron barriers that were calculated at 0.6 eV or less, with 1.5 eV or more for holes, were 0.5 eV too low on average. About a fifth of the library was added after this comparison: most of its magnets, ordered alloys and semimetals, every crystal of over 24 atoms, and those with Pr, Nd or a noble gas. Eleven electron barriers with those metals, seven of them Cr's, were then 0.77 eV off, or 0.43 without Cr on BN, which was 2.2 eV too low. Three more were stopped unfinished.", "properties": {"electron barrier": {"bar": "missed, with an error in a change of substrate of 0.63 eV, against a bar of 0.40 and 1.31 for predicting no change", "least_change_taken_as_resolved": "0.65 eV"}, "hole barrier": {"bar": "missed, with an error in a change of substrate of 0.80 eV, against a bar of 0.40 and 1.71 for predicting no change", "least_change_taken_as_resolved": "0.8 eV"}}, "failed": {"a barrier's change between two metals on one substrate": "an error of 0.44 eV, against a bar of 0.40 and 0.38 for predicting no change", "work of separation": "an error in a change of 1.04 J/m², against a bar of 0.45 and 0.54 for predicting no change"}}, "known_limit": "Against measurements of liquid metals on crystals with a gap, this method's works of separation did worse than predicting no change. They are those of ideal, clean faces, and can be many times the measured ones, above all on diamond, SiC and nitrides.", "warnings": ["Only those faces of La₂SiO₅ that have small cells were tried, so it may have one of lower energy.", "Nothing tests how far the two crystals would react in time, or whether this interface could be grown. Other faces, endings or oxygen contents can give very different values."], "substrate": {"formula": "La2SiO5", "space_group": "P2_1/c", "lattice_lengths_A": [9.279, 7.502, 7.012], "face": "(010)", "cells_in_the_ending": 1, "outer_planes_before_relaxing": "O, La₂O₂ at 0.8 Å, SiO at 1.3 Å, O at 1.6 Å", "on_the_relaxed_bare_face": "each element's outermost atom lies at a depth of 0.0 Å for O, 0.9 Å for La and 1.2 Å for Si", "hse06_gap_eV": 6.24, "r2scan_rvv10_gap_without_spin_orbit_coupling_eV": 5.07, "spin_orbit_coupling_included": true, "bare_ionisation_energy_eV": 6.88, "bare_electron_affinity_eV": 0.64}, "film": {"formula": "TiAl", "space_group": "P4/mmm", "lattice_lengths_A": [2.806, 2.806, 4.061], "face": "(001)", "cells_in_the_ending": 1, "outer_planes_before_relaxing": "Ti, Al at 2.0 Å", "on_the_relaxed_bare_face": "each element's outermost atom lies at a depth of 0.0 Å for Ti and 1.9 Å for Al", "note": "The lattice lengths are the unstrained crystal's, and the bare levels the strained film's.", "bare_work_function_eV": 4.54}, "fit": "15 cells of TiAl(001) on 2 of La₂SiO₅(010), with [130] along [100], in 123.3 Å² and 250 atoms; the film is strained by +4.7% and −0.2% in the plane and −2.4% along its normal", "values": {"electron_barrier_eV": 1.03, "hole_barrier_eV": 5.21, "work_of_separation_J_per_m2": 1.61, "shortest_distance_across_A": 1.93, "interface_dipole_eV": 2.88}, "standard_errors": {}, "definitions": {"electron_barrier_eV": "The substrate's conduction edge less the Fermi level.", "hole_barrier_eV": "The Fermi level less the substrate's valence edge.", "work_of_separation_J_per_m2": "The energy to part the interface into two relaxed slabs, with the film still strained.", "shortest_distance_across_A": "The shortest distance between an atom of the substrate and one of the film.", "interface_dipole_eV": "How far joining raises the film's levels against the substrate's, from where a common vacuum level puts them."}, "search": ["the learned potential PET-MAD, with D3's dispersion, relaxed 32 placings of 2 pairs of endings, and has a work of separation of 1.55 J/m² for this one", "La₂SiO₅ ends, before relaxing and in one cell of its face, in O, La₂O₂ at 0.8 Å, SiO at 1.3 Å, O at 1.6 Å", "TiAl ends, before relaxing and in one cell of its face, in Ti, Al at 2.0 Å"], "other_endings": ["in the same DFT with TiAl ending in Al, Ti at 2.0 Å, which ranks 0.57 J/m² behind: electron barrier 1.89 eV, hole barrier 4.36 eV, dipole +1.62 eV and work of separation 1.05 J/m², with a bare work function of 4.14 eV for TiAl and Al–O nearest across (its joined cell's furthest atom, of O, moved 0.65 Å)"], "bonding": "shortest distance across 1.93 Å (Ti–O, the film's atom first); contacts within 1.17 times their covalent radii and 0.7 Å of both atoms' shortest: Ti–O 9.7 per nm² at 1.93–2.33 Å, Ti–La 2.4 per nm² at 2.50–3.51 Å", "structure": {"cell_A": [[-2.962, 8.794, 0.0], [-14.023, 0.0, 0.0], [0.0, 0.0, 43.2]], "symbols": "O La O O La Si O O O O Si La O O La O O La O O La Si O O O O Si La O O La O O La O O La Si O O O O Si La O O La O O La O O La Si O O O O Si La O O La O O La O O La Si O O O O Si La O O La O O La O O La Si O O O O Si La O O La O O La O O La Si O O O O Si La O O La O O La O O La Si O O O O Si La O O La O O La O O La Si O O O O Si La O O La O O La O O La Si O O O O Si La O O La O Al Ti Al Ti Al Ti Al Ti Al Ti Al Ti Al Ti Al Ti Al Ti Al Ti Al Ti Al Ti Al Ti Al Ti Al Ti Al Ti Al Ti Al Ti Al Ti Al Ti Al Ti Al Ti Al Ti Al Ti Al Ti Al Ti Al Ti Al Ti Al Ti Al Ti Al Ti Al Ti Al Ti Al Ti Al Ti Al Ti Al Ti Al Ti Al Ti Al Ti Al Ti Al Ti Al Ti Al Ti Al Ti", "substrate_atoms": 160, "positions_from_the_learned_potential_A": [[-7.29, 3.74, 6.83], [-6.09, 5.48, 7.87], [-14.21, 1.08, 7.61], [-5.99, 7.81, 7.62], [-8.11, 8.63, 7.67], [-7.39, 2.65, 7.98], [-8.26, 6.3, 8.06], [-3.75, 5.42, 8.41], [-6.21, 3.13, 9.04], [-1.72, 2.62, 8.98], [-2.46, 6.11, 9.13], [-1.85, 0.14, 9.3], [-4.22, 0.94, 9.43], [-9.67, 7.7, 9.54], [-3.92, 3.39, 9.82], [-2.1, 5.21, 10.43], [-5.68, 5.25, 10.46], [-7.49, 3.4, 11.18], [-6.06, 7.77, 11.32], [-0.67, 1.0, 11.35], [-5.44, 0.08, 11.37], [-5.89, 6.2, 11.74], [-5.29, 2.57, 11.8], [-2.82, 3.19, 12.06], [-7.14, 5.59, 12.6], [-4.66, 6.22, 12.85], [-4.1, 2.63, 12.91], [-4.57, 8.69, 13.26], [-9.31, 7.8, 13.27], [-3.9, 1.05, 13.31], [-2.47, 5.37, 13.48], [-4.34, 3.58, 14.18], [-7.84, 3.58, 14.22], [-5.97, 5.37, 14.92], [-0.39, 1.05, 15.08], [-5.81, 7.8, 15.12], [-8.07, 8.69, 15.14], [-7.6, 2.63, 15.49], [-8.17, 6.22, 15.54], [-3.64, 5.59, 15.79], [-6.34, 3.2, 16.35], [-1.8, 2.58, 16.6], [-2.37, 6.17, 16.66], [-1.9, 0.1, 17.01], [-4.17, 0.99, 17.02], [-9.58, 7.74, 17.06], [-4.0, 3.42, 17.23], [-2.13, 5.21, 17.93], [-5.64, 5.21, 17.97], [-7.51, 3.42, 18.67], [-6.07, 7.74, 18.83], [-0.66, 0.99, 18.87], [-5.41, 0.1, 18.89], [-5.88, 6.17, 19.24], [-5.31, 2.58, 19.29], [-2.83, 3.2, 19.54], [-7.13, 5.52, 20.12], [-4.67, 6.21, 20.35], [-4.1, 2.64, 20.4], [-4.59, 8.7, 20.7], [-9.32, 7.89, 20.79], [-3.92, 1.09, 20.87], [-2.48, 5.46, 20.94], [-4.39, 3.6, 21.68], [-7.7, 3.43, 22.59], [-6.06, 5.33, 22.46], [-0.44, 0.93, 22.52], [-5.98, 7.71, 22.47], [-8.1, 8.7, 22.74], [-7.4, 2.2, 23.57], [-8.31, 6.25, 22.75], [-3.69, 5.88, 23.27], [-5.94, 2.2, 24.33], [-1.12, 2.1, 24.68], [-2.33, 6.14, 24.15], [-4.67, 8.37, 24.28], [-3.58, 0.65, 25.22], [-9.29, 7.61, 24.67], [-3.5, 3.06, 24.09], [-2.1, 4.9, 25.17], [-14.3, 3.74, 6.83], [-13.11, 5.48, 7.87], [-7.19, 1.08, 7.61], [-13.0, 7.81, 7.62], [-15.13, 8.63, 7.67], [-14.4, 2.65, 7.98], [-15.27, 6.3, 8.06], [-10.76, 5.42, 8.41], [-13.22, 3.13, 9.04], [-8.73, 2.62, 8.98], [-9.47, 6.11, 9.13], [-8.86, 0.14, 9.3], [-11.23, 0.94, 9.43], [-2.66, 7.7, 9.54], [-10.93, 3.39, 9.82], [-9.12, 5.21, 10.43], [-12.69, 5.25, 10.46], [-14.5, 3.4, 11.18], [-13.08, 7.77, 11.32], [-7.68, 1.0, 11.35], [-12.45, 0.08, 11.37], [-12.9, 6.2, 11.74], [-12.31, 2.57, 11.8], [-9.83, 3.19, 12.06], [-14.15, 5.59, 12.6], [-11.68, 6.22, 12.85], [-11.11, 2.63, 12.91], [-11.58, 8.69, 13.26], [-16.33, 7.8, 13.27], [-10.91, 1.05, 13.31], [-9.48, 5.37, 13.48], [-11.35, 3.58, 14.18], [-14.85, 3.58, 14.22], [-12.98, 5.37, 14.92], [-7.41, 1.05, 15.08], [-12.82, 7.8, 15.12], [-15.08, 8.69, 15.14], [-14.61, 2.63, 15.49], [-15.18, 6.22, 15.54], [-10.65, 5.59, 15.79], [-13.35, 3.2, 16.35], [-8.82, 2.58, 16.6], [-9.38, 6.17, 16.66], [-8.91, 0.1, 17.01], [-11.18, 0.99, 17.02], [-16.59, 7.74, 17.06], [-11.01, 3.42, 17.23], [-9.14, 5.21, 17.93], [-12.65, 5.21, 17.97], [-14.52, 3.42, 18.67], [-13.09, 7.74, 18.83], [-7.67, 0.99, 18.87], [-12.42, 0.1, 18.89], [-12.89, 6.17, 19.24], [-12.32, 2.58, 19.29], [-9.84, 3.2, 19.54], [-14.11, 5.5, 20.15], [-11.69, 6.3, 20.35], [-11.12, 2.7, 20.4], [-11.61, 8.77, 20.78], [-16.3, 7.8, 20.79], [-10.94, 1.19, 20.99], [-9.52, 5.54, 20.73], [-11.22, 3.83, 21.54], [-1.35, 3.5, 22.43], [-13.04, 5.35, 22.5], [-7.47, 0.79, 22.73], [-12.94, 7.77, 22.54], [-15.1, 8.74, 22.77], [-14.45, 2.43, 23.22], [-15.22, 6.29, 22.99], [-10.8, 5.81, 23.38], [-12.92, 2.91, 23.27], [-8.6, 1.94, 24.69], [-9.33, 6.1, 24.02], [-11.82, 8.2, 24.57], [-11.39, 0.88, 24.98], [-16.36, 7.59, 24.94], [-10.58, 3.14, 23.93], [-8.88, 4.8, 24.84], [-7.6, 3.45, 36.37], [-6.17, 1.98, 34.52], [-7.6, 3.45, 32.54], [-6.17, 2.0, 30.63], [-7.54, 3.45, 28.58], [-6.06, 2.09, 26.48], [-10.41, 3.45, 36.37], [-8.98, 1.98, 34.52], [-10.41, 3.45, 32.54], [-8.97, 1.99, 30.58], [-10.43, 3.43, 28.62], [-8.89, 1.97, 26.73], [-10.46, 6.38, 36.37], [-9.03, 4.91, 34.52], [-10.46, 6.38, 32.54], [-9.02, 4.89, 30.58], [-10.44, 6.3, 28.68], [-9.07, 4.87, 26.76], [-7.55, 0.51, 36.37], [-9.08, 7.84, 34.52], [-7.55, 0.52, 32.54], [-9.09, 7.85, 30.59], [-7.48, 0.63, 28.64], [-9.19, 7.78, 26.69], [-13.21, 3.45, 36.37], [-11.78, 1.98, 34.52], [-13.21, 3.45, 32.54], [-11.79, 1.99, 30.59], [-13.22, 3.44, 28.58], [-11.75, 1.93, 26.64], [-13.27, 6.38, 36.37], [-11.84, 4.91, 34.52], [-13.26, 6.38, 32.54], [-11.85, 4.9, 30.59], [-13.34, 6.34, 28.64], [-11.88, 4.97, 26.74], [-10.36, 0.51, 36.37], [-11.89, 7.84, 34.52], [-10.35, 0.52, 32.54], [-11.9, 7.85, 30.54], [-10.4, 0.57, 28.64], [-11.88, 7.83, 27.08], [-1.99, 3.45, 36.37], [-14.59, 1.98, 34.52], [-1.99, 3.45, 32.54], [-14.58, 1.99, 30.59], [-1.96, 3.44, 28.62], [-14.63, 2.01, 26.63], [-16.07, 6.38, 36.37], [-14.64, 4.91, 34.52], [-16.07, 6.38, 32.54], [-14.65, 4.91, 30.59], [-16.03, 6.39, 28.61], [-14.67, 4.94, 26.68], [-13.16, 0.51, 36.37], [-14.69, 7.84, 34.52], [-13.16, 0.52, 32.54], [-14.69, 7.85, 30.6], [-13.13, 0.56, 28.6], [-14.68, 8.02, 26.46], [-4.8, 3.45, 36.37], [-3.37, 1.98, 34.52], [-4.8, 3.45, 32.54], [-3.36, 1.98, 30.58], [-4.84, 3.43, 28.62], [-3.4, 1.83, 26.87], [-4.85, 6.38, 36.37], [-3.42, 4.91, 34.52], [-4.85, 6.38, 32.54], [-3.42, 4.9, 30.57], [-4.87, 6.37, 28.65], [-3.42, 4.83, 26.81], [-1.94, 0.51, 36.37], [-3.47, 7.84, 34.52], [-1.94, 0.52, 32.54], [-3.46, 7.84, 30.56], [-1.91, 0.51, 28.67], [-3.43, 7.81, 26.88], [-7.66, 6.38, 36.37], [-6.23, 4.91, 34.52], [-7.65, 6.38, 32.54], [-6.23, 4.91, 30.58], [-7.66, 6.37, 28.62], [-6.15, 5.03, 26.68], [-4.75, 0.51, 36.37], [-6.28, 7.84, 34.52], [-4.74, 0.52, 32.54], [-6.28, 7.84, 30.59], [-4.81, 0.51, 28.66], [-6.33, 7.92, 26.79]], "relaxed_positions_A": [[-7.29, 3.74, 6.83], [-6.09, 5.48, 7.87], [-14.21, 1.08, 7.61], [-5.99, 7.81, 7.62], [-8.11, 8.63, 7.67], [-7.39, 2.65, 7.98], [-8.26, 6.3, 8.06], [-3.75, 5.42, 8.41], [-6.21, 3.13, 9.04], [-1.72, 2.62, 8.98], [-2.46, 6.11, 9.13], [-1.85, 0.14, 9.3], [-4.22, 0.94, 9.43], [-9.67, 7.7, 9.54], [-3.92, 3.39, 9.82], [-2.1, 5.21, 10.43], [-5.68, 5.25, 10.46], [-7.49, 3.4, 11.18], [-6.06, 7.77, 11.32], [-0.67, 1.0, 11.35], [-5.44, 0.08, 11.37], [-5.89, 6.2, 11.74], [-5.29, 2.57, 11.8], [-2.82, 3.19, 12.06], [-7.14, 5.59, 12.6], [-4.66, 6.22, 12.85], [-4.1, 2.63, 12.91], [-4.57, 8.69, 13.26], [-9.31, 7.8, 13.27], [-3.9, 1.05, 13.31], [-2.47, 5.37, 13.48], [-4.34, 3.58, 14.18], [-7.84, 3.58, 14.22], [-5.97, 5.37, 14.92], [-0.39, 1.05, 15.08], [-5.81, 7.8, 15.12], [-8.07, 8.69, 15.14], [-7.6, 2.63, 15.49], [-8.17, 6.22, 15.54], [-3.64, 5.59, 15.79], [-6.34, 3.2, 16.35], [-1.8, 2.58, 16.6], [-2.37, 6.17, 16.66], [-1.9, 0.1, 17.01], [-4.17, 0.99, 17.02], [-9.58, 7.74, 17.06], [-4.0, 3.42, 17.23], [-2.13, 5.21, 17.93], [-5.64, 5.21, 17.97], [-7.51, 3.42, 18.67], [-6.07, 7.74, 18.83], [-0.66, 0.99, 18.87], [-5.41, 0.1, 18.89], [-5.88, 6.17, 19.24], [-5.31, 2.58, 19.29], [-2.83, 3.2, 19.54], [-7.12, 5.5, 20.11], [-4.66, 6.22, 20.33], [-4.11, 2.65, 20.41], [-4.6, 8.68, 20.73], [-9.3, 7.89, 20.77], [-3.91, 1.11, 20.91], [-2.48, 5.48, 20.97], [-4.38, 3.63, 21.67], [-7.75, 3.48, 22.59], [-6.06, 5.35, 22.53], [-0.48, 0.92, 22.53], [-5.96, 7.72, 22.47], [-8.07, 8.74, 22.86], [-7.43, 2.24, 23.56], [-8.26, 6.28, 22.82], [-3.66, 5.87, 23.25], [-5.96, 2.24, 24.28], [-1.04, 2.13, 24.71], [-2.32, 6.14, 24.16], [-4.69, 8.41, 24.31], [-3.58, 0.94, 24.82], [-9.34, 7.61, 24.7], [-3.45, 3.14, 24.0], [-2.09, 4.89, 25.17], [-14.3, 3.74, 6.83], [-13.11, 5.48, 7.87], [-7.19, 1.08, 7.61], [-13.0, 7.81, 7.62], [-15.13, 8.63, 7.67], [-14.4, 2.65, 7.98], [-15.27, 6.3, 8.06], [-10.76, 5.42, 8.41], [-13.22, 3.13, 9.04], [-8.73, 2.62, 8.98], [-9.47, 6.11, 9.13], [-8.86, 0.14, 9.3], [-11.23, 0.94, 9.43], [-2.66, 7.7, 9.54], [-10.93, 3.39, 9.82], [-9.12, 5.21, 10.43], [-12.69, 5.25, 10.46], [-14.5, 3.4, 11.18], [-13.08, 7.77, 11.32], [-7.68, 1.0, 11.35], [-12.45, 0.08, 11.37], [-12.9, 6.2, 11.74], [-12.31, 2.57, 11.8], [-9.83, 3.19, 12.06], [-14.15, 5.59, 12.6], [-11.68, 6.22, 12.85], [-11.11, 2.63, 12.91], [-11.58, 8.69, 13.26], [-16.33, 7.8, 13.27], [-10.91, 1.05, 13.31], [-9.48, 5.37, 13.48], [-11.35, 3.58, 14.18], [-14.85, 3.58, 14.22], [-12.98, 5.37, 14.92], [-7.41, 1.05, 15.08], [-12.82, 7.8, 15.12], [-15.08, 8.69, 15.14], [-14.61, 2.63, 15.49], [-15.18, 6.22, 15.54], [-10.65, 5.59, 15.79], [-13.35, 3.2, 16.35], [-8.82, 2.58, 16.6], [-9.38, 6.17, 16.66], [-8.91, 0.1, 17.01], [-11.18, 0.99, 17.02], [-16.59, 7.74, 17.06], [-11.01, 3.42, 17.23], [-9.14, 5.21, 17.93], [-12.65, 5.21, 17.97], [-14.52, 3.42, 18.67], [-13.09, 7.74, 18.83], [-7.67, 0.99, 18.87], [-12.42, 0.1, 18.89], [-12.89, 6.17, 19.24], [-12.32, 2.58, 19.29], [-9.84, 3.2, 19.54], [-14.12, 5.48, 20.13], [-11.68, 6.29, 20.33], [-11.11, 2.68, 20.41], [-11.6, 8.74, 20.82], [-16.3, 7.81, 20.76], [-10.94, 1.16, 20.95], [-9.51, 5.53, 20.84], [-11.21, 3.81, 21.55], [-1.3, 3.53, 22.43], [-13.03, 5.34, 22.47], [-7.49, 0.82, 22.72], [-12.93, 7.76, 22.55], [-15.08, 8.78, 22.83], [-14.43, 2.42, 23.22], [-15.21, 6.3, 23.0], [-10.76, 5.87, 23.23], [-12.88, 2.83, 23.2], [-8.58, 1.98, 24.74], [-9.36, 6.12, 24.02], [-11.83, 8.25, 24.59], [-11.38, 0.81, 24.99], [-16.4, 7.57, 24.95], [-10.64, 3.12, 24.02], [-9.06, 4.8, 24.88], [-7.56, 3.35, 36.49], [-6.13, 1.89, 34.63], [-7.56, 3.35, 32.65], [-6.12, 1.89, 30.71], [-7.5, 3.34, 28.65], [-5.99, 2.12, 26.44], [-10.37, 3.35, 36.49], [-8.94, 1.89, 34.63], [-10.36, 3.35, 32.65], [-8.91, 1.89, 30.65], [-10.35, 3.35, 28.7], [-8.86, 1.92, 26.78], [-10.42, 6.28, 36.49], [-8.99, 4.82, 34.63], [-10.42, 6.29, 32.65], [-8.98, 4.82, 30.68], [-10.4, 6.25, 28.73], [-8.99, 4.82, 26.81], [-7.51, 0.42, 36.49], [-9.04, 7.75, 34.63], [-7.51, 0.42, 32.65], [-9.05, 7.78, 30.66], [-7.45, 0.51, 28.66], [-9.12, 7.74, 26.71], [-13.17, 3.35, 36.49], [-11.74, 1.89, 34.63], [-13.17, 3.35, 32.65], [-11.74, 1.89, 30.66], [-13.19, 3.35, 28.67], [-11.69, 1.9, 26.76], [-13.22, 6.28, 36.49], [-11.79, 4.82, 34.63], [-13.22, 6.29, 32.65], [-11.81, 4.8, 30.67], [-13.3, 6.26, 28.73], [-11.83, 4.81, 26.86], [-10.31, 0.42, 36.49], [-11.85, 7.75, 34.63], [-10.31, 0.42, 32.65], [-11.86, 7.75, 30.63], [-10.34, 0.46, 28.69], [-11.91, 7.68, 27.03], [-1.95, 3.35, 36.49], [-14.55, 1.89, 34.63], [-1.95, 3.35, 32.65], [-14.54, 1.92, 30.68], [-1.95, 3.31, 28.66], [-14.57, 1.97, 26.66], [-16.03, 6.28, 36.49], [-14.6, 4.82, 34.63], [-16.03, 6.29, 32.65], [-14.62, 4.83, 30.65], [-16.0, 6.31, 28.67], [-14.64, 4.91, 26.74], [-13.12, 0.42, 36.49], [-14.65, 7.75, 34.63], [-13.12, 0.42, 32.65], [-14.65, 7.77, 30.7], [-13.1, 0.48, 28.66], [-14.69, 8.03, 26.47], [-4.76, 3.35, 36.49], [-3.33, 1.89, 34.63], [-4.75, 3.35, 32.65], [-3.33, 1.86, 30.67], [-4.76, 3.28, 28.67], [-3.34, 1.64, 26.74], [-4.81, 6.28, 36.49], [-3.38, 4.82, 34.63], [-4.81, 6.29, 32.65], [-3.37, 4.78, 30.66], [-4.78, 6.25, 28.76], [-3.39, 4.74, 26.86], [-1.9, 0.42, 36.49], [-3.43, 7.75, 34.63], [-1.9, 0.42, 32.65], [-3.4, 7.76, 30.64], [-1.88, 0.45, 28.72], [-3.43, 7.76, 26.94], [-7.61, 6.28, 36.49], [-6.18, 4.82, 34.63], [-7.61, 6.29, 32.65], [-6.18, 4.79, 30.67], [-7.64, 6.27, 28.73], [-6.1, 4.93, 26.81], [-4.7, 0.42, 36.49], [-6.24, 7.75, 34.63], [-4.7, 0.42, 32.65], [-6.24, 7.75, 30.66], [-4.76, 0.44, 28.68], [-6.23, 7.64, 26.96]], "largest_force_eV_per_A": 0.041}, "run_times": ["structure search with the learned potential PET-MAD and D3 (250 atoms): 664 s on 16 vCPUs (AMD EPYC).", "r²SCAN+rVV10 potentials and edges of a bulk crystal in our DFT code (32 atoms): 19 s on 16 vCPUs (Intel Xeon).", "HSE06 band edges of a bulk crystal in our DFT code (32 atoms): 12 s on 60 vCPUs (AMD EPYC).", "r²SCAN+rVV10 relaxation of a slab in our DFT code, 5 runs (90 to 250 atoms): 60 to 2,427 s each on 16 vCPUs (AMD EPYC, Intel Xeon).", "r²SCAN+rVV10 single point of a slab in our DFT code, 2 runs (250 atoms): 371 to 699 s each on 60 vCPUs (Intel Xeon).", "r²SCAN+rVV10 single point of a slab in our DFT code, 3 runs (90 to 160 atoms): 42 to 332 s each on 16 vCPUs (AMD EPYC, Intel Xeon)."]}